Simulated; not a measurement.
{"material": "Fm-3m Cs₂PtCl₆(111) on R-3m NaYS₂(0001)", "family": "junctions of semiconductors and insulators", "design": {"substrate": "NaYS2", "film": "Cs2PtCl6", "fit": 1}, "method": "One abrupt interface between two stoichiometric slabs in vacuum, at 0 K, with the film strained to the substrate. Indices are on the axes of each space group's standard setting. Each crystal was relaxed beforehand in r²SCAN+rVV10 in VASP. The learned potential PET-MAD ranked its faces and endings, and with D3 chose the arrangement, and but for magnetic metals and some other magnets set the film's thinning and inner displacements and each slab's far face, which DFT holds as they are. r²SCAN+rVV10 in our DFT code (PAW, 480 eV, dipole correction) relaxed up to 6 Å on each side of the interface, and the same atoms of each slab alone, for up to three pairs of endings. The values are those of the pair with the highest work of separation less the cost of its two cuts, which is the potential's less what the bare slabs gain in DFT. Band edges are those of the unstrained bulk crystals in HSE06, plus any spin–orbit shift from r²SCAN in VASP, lined up by the atoms' potentials in each slab's middle, and followed to the interface along any field there.", "check_against_measurements": {"summary": "The valence offsets were compared with published measurements on 103 pairs, whatever face was measured, and the conduction offsets on 40, many of them derived from measured gaps. They were 0.91 and 0.93 eV off (root mean square). Half of the valence offsets were within 0.38 eV, but 19 missed by over 1 eV, and the worst by 3.9 eV. Sorted afterwards, those with a face that is said to be made neutral by a partly filled plane, or with a warning of a field, did no better than predicting no change, and those with a gap of over 6 eV were about 1.2 eV off. The work and the dipole are unchecked. About a fifth of the library was added after this comparison: most of its magnets, ordered alloys and semimetals, every crystal of over 24 atoms, and those with Pr, Nd or a noble gas.", "properties": {"valence offset": {"bar": "missed, with a mean error in a change of 0.92 eV, against a bar of 0.35 and 1.76 for predicting no change", "least_change_taken_as_resolved": "0.95 eV"}, "conduction offset": {"bar": "missed, with a mean error in a change of 0.70 eV, against a bar of 0.35 and 1.42 for predicting no change", "least_change_taken_as_resolved": "0.95 eV"}}}, "known_limit": "Our DFT code often warns that a k-mesh, which is shifted off Γ, lacks the crystal's symmetry. For 107 bulk crystals with that warning, the HSE06 gaps were within 0.1 eV of VASP's. Its effect on the slabs is untested.", "warnings": ["Nothing tests how far the two crystals would react in time, or whether this interface could be grown. Other faces, endings or oxygen contents can give very different values."], "caution": "Some of these results are doubtful; see the notes after them.", "substrate": {"formula": "NaYS2", "space_group": "R-3m", "lattice_lengths_A": [3.959, 3.959, 19.667], "face": "(0001)", "cells_in_the_ending": 2, "outer_planes_before_relaxing": "Na, S₂ at 1.8 Å", "on_the_relaxed_bare_face": "each element's outermost atom lies at a depth of 0.0 Å for Na, 1.4 Å for S and 2.9 Å for Y", "hse06_gap_eV": 3.18, "r2scan_rvv10_gap_without_spin_orbit_coupling_eV": 2.63, "spin_orbit_coupling_included": true, "bare_ionisation_energy_eV": 3.8, "bare_electron_affinity_eV": 0.62}, "film": {"formula": "Cs2PtCl6", "space_group": "Fm-3m", "lattice_lengths_A": [10.153, 10.153, 10.153], "face": "(111)", "cells_in_the_ending": 1, "outer_planes_before_relaxing": "CsCl₃, Pt at 1.5 Å, CsCl₃ at 2.8 Å", "on_the_relaxed_bare_face": "each element's outermost atom lies at a depth of 0.0 Å for Cs, 0.2 Å for Cl and 1.5 Å for Pt", "note": "The lattice lengths are the unstrained crystal's, and the bare levels the strained film's.", "hse06_gap_eV": 3.15, "r2scan_rvv10_gap_without_spin_orbit_coupling_eV": 2.18, "spin_orbit_coupling_included": true, "bare_ionisation_energy_eV": 7.15, "bare_electron_affinity_eV": 3.99}, "fit": "2 cells of Cs₂PtCl₆(111) on 6 of NaYS₂(0001), with [10-1] along [1-100], in 81.4 Å² and 144 atoms; the film is strained by −4.5% and −4.5% in the plane and +2.9% along its normal", "values": {"valence_offset_eV": -2.22, "conduction_offset_eV": -2.24, "work_of_separation_J_per_m2": 0.59, "shortest_distance_across_A": 2.81, "interface_dipole_eV": 1.12, "alignment": "staggered (type II), with the lower conduction edge in Cs₂PtCl₆ and the higher valence edge in NaYS₂"}, "standard_errors": {}, "definitions": {"valence_offset_eV": "The film's valence edge less the substrate's.", "conduction_offset_eV": "The film's conduction edge less the substrate's.", "work_of_separation_J_per_m2": "The energy to part the interface into two relaxed slabs, with the film still strained.", "shortest_distance_across_A": "The shortest distance between an atom of the substrate and one of the film.", "interface_dipole_eV": "How far joining raises the film's levels against the substrate's, from where a common vacuum level puts them."}, "search": ["the learned potential PET-MAD, with D3's dispersion, relaxed 32 placings, and has a work of separation of 0.78 J/m² for this one", "NaYS₂(0001) is made neutral by a partly filled outer plane, and ends, before relaxing and in 2 cells of its face, in Na, S₂ at 1.8 Å", "Cs₂PtCl₆ ends, before relaxing and in one cell of its face, in CsCl₃, Pt at 1.5 Å, CsCl₃ at 2.8 Å"], "other_endings": [], "bonding": "shortest distance across 2.81 Å (Cl–Na, the film's atom first); contacts within 1.17 times their covalent radii and 0.7 Å of both atoms' shortest: Cl–Na 11.1 per nm² at 2.81–2.97 Å, Pt–Na 2.5 per nm² at 3.49–3.50 Å, Cs–S 7.4 per nm² at 3.56–3.68 Å", "structure": {"cell_A": [[-5.938, -3.428, 0.0], [5.938, -10.285, 0.0], [0.0, 0.0, 56.0]], "symbols": "Na S S Y Y S S Na Na S S Y Y S S Na Na S S Y Y S S Na Na S S Y Y S S Na Na S S Y Y S S Na Na S S Y Y S S Na Na S S Y Y S S Na Na S S Y Y S S Na Na S S Y Y S S Na Cs Cl Cl Cl Pt Cl Cl Cl Cs Cs Cl Cl Cl Pt Cl Cl Cl Cs Cs Cl Cl Cl Pt Cl Cl Cl Cs Cs Cl Cl Cl Pt Cl Cl Cl Cs Cs Cl Cl Cl Pt Cl Cl Cl Cs Cs Cl Cl Cl Pt Cl Cl Cl Cs Cs Cl Cl Cl Pt Cl Cl Cl Cs Cs Cl Cl Cl Pt Cl Cl Cl Cs", "substrate_atoms": 72, "positions_from_the_learned_potential_A": [[-0.03, -6.87, 6.89], [-1.97, -7.99, 8.3], [1.96, -8.01, 8.24], [2.0, -5.71, 9.76], [-0.02, -9.15, 9.82], [0.02, -6.84, 11.3], [3.94, -6.87, 11.3], [1.98, -8.0, 13.07], [-1.98, -8.0, 13.07], [-0.0, -9.14, 14.84], [1.98, -5.71, 14.84], [3.96, -6.86, 16.35], [-0.0, -6.86, 16.35], [1.98, -8.0, 17.87], [-1.98, -8.0, 17.87], [1.98, -5.71, 19.63], [-0.0, -9.14, 19.63], [-0.01, -6.86, 21.37], [-1.98, -10.28, 21.37], [-1.99, -8.03, 22.94], [1.98, -8.0, 22.92], [1.95, -5.7, 24.37], [0.01, -9.14, 24.37], [0.03, -6.9, 26.0], [-2.01, -3.45, 6.89], [-3.95, -4.56, 8.3], [-0.02, -4.58, 8.24], [0.02, -2.28, 9.76], [-2.0, -5.73, 9.82], [-1.96, -3.41, 11.3], [1.96, -3.44, 11.3], [-0.0, -4.57, 13.07], [-3.96, -4.57, 13.07], [-1.98, -5.71, 14.84], [-0.0, -2.29, 14.84], [1.98, -3.43, 16.35], [-1.98, -3.43, 16.35], [-0.0, -4.57, 17.87], [-3.96, -4.57, 17.87], [-0.0, -2.29, 19.63], [-1.98, -5.71, 19.63], [-1.98, -3.44, 21.35], [-3.95, -6.86, 21.36], [-3.96, -4.59, 22.88], [0.01, -4.58, 22.88], [-0.01, -2.28, 24.38], [-1.98, -5.7, 24.4], [-1.97, -3.43, 26.0], [1.95, -10.3, 6.89], [0.01, -11.42, 8.3], [3.94, -11.44, 8.24], [3.98, -9.13, 9.76], [1.96, -12.58, 9.82], [2.0, -10.27, 11.3], [5.92, -10.3, 11.3], [3.96, -11.43, 13.07], [-0.0, -11.43, 13.07], [1.98, -12.57, 14.84], [3.96, -9.14, 14.84], [5.94, -10.28, 16.35], [1.98, -10.28, 16.35], [3.96, -11.43, 17.87], [-0.0, -11.43, 17.87], [3.96, -9.14, 19.63], [1.98, -12.57, 19.63], [1.97, -10.29, 21.35], [-5.93, -3.43, 21.36], [-0.02, -11.41, 22.93], [3.95, -11.42, 22.87], [3.96, -9.17, 24.35], [-3.95, -2.3, 24.38], [5.9, -10.23, 25.99], [-2.01, -3.42, 49.11], [0.91, -5.2, 48.93], [0.92, -1.63, 48.93], [-1.93, -6.85, 48.93], [-0.03, -6.85, 47.57], [-0.98, -1.63, 46.21], [-0.98, -5.21, 46.2], [-4.07, -3.42, 46.21], [1.95, -3.42, 45.95], [-0.03, -6.85, 43.05], [-3.05, -5.21, 42.88], [2.89, -5.06, 42.88], [0.06, -3.43, 42.88], [1.95, -3.42, 41.51], [1.01, -5.06, 40.14], [1.01, -1.79, 40.14], [-2.1, -6.85, 40.14], [-2.01, -3.42, 39.97], [1.95, -3.42, 37.02], [-1.07, -1.79, 36.85], [-1.07, -5.06, 36.85], [-3.9, -3.43, 36.85], [-2.01, -3.42, 35.48], [-2.95, -5.06, 34.11], [-2.95, -1.79, 34.11], [-0.13, -3.42, 34.11], [-0.03, -6.85, 33.94], [-2.01, -3.42, 31.12], [0.93, -5.19, 30.77], [0.92, -1.65, 30.73], [-1.94, -6.84, 30.74], [-0.01, -6.85, 29.44], [-1.0, -1.65, 28.01], [-0.96, -5.18, 28.04], [-4.03, -3.44, 28.01], [2.01, -3.48, 27.45], [3.93, -6.85, 49.11], [0.91, -12.05, 48.93], [0.92, -8.49, 48.93], [4.01, -10.28, 48.93], [5.91, -10.27, 47.57], [-0.98, -8.49, 46.21], [4.96, -8.63, 46.2], [1.86, -6.85, 46.21], [1.95, -10.28, 45.95], [5.9, -10.28, 43.05], [2.89, -8.64, 42.88], [2.89, -11.91, 42.88], [0.06, -10.28, 42.88], [1.95, -10.28, 41.51], [1.01, -11.92, 40.14], [1.01, -8.65, 40.14], [3.83, -10.28, 40.14], [3.93, -6.85, 39.97], [1.95, -10.28, 37.02], [-1.07, -8.64, 36.85], [4.87, -8.49, 36.85], [2.04, -6.86, 36.85], [3.93, -6.85, 35.48], [2.99, -8.49, 34.11], [2.98, -5.22, 34.11], [-0.13, -10.28, 34.11], [5.91, -10.28, 33.94], [3.93, -6.84, 31.09], [0.93, -12.06, 30.72], [0.92, -8.49, 30.76], [4.01, -10.26, 30.72], [5.92, -10.27, 29.4], [-0.96, -8.5, 28.06], [-0.96, -12.04, 28.02], [1.91, -6.86, 28.07], [1.94, -10.22, 27.32]], "relaxed_positions_A": [[-0.03, -6.87, 6.89], [-1.97, -7.99, 8.3], [1.96, -8.01, 8.24], [2.0, -5.71, 9.76], [-0.02, -9.15, 9.82], [0.02, -6.84, 11.3], [3.94, -6.87, 11.3], [1.98, -8.0, 13.07], [-1.98, -8.0, 13.07], [0.0, -9.14, 14.84], [1.98, -5.71, 14.84], [3.96, -6.86, 16.35], [0.0, -6.86, 16.35], [1.98, -8.0, 17.87], [-1.98, -8.0, 17.87], [1.98, -5.71, 19.63], [0.0, -9.14, 19.63], [-0.01, -6.86, 21.4], [-1.98, -10.28, 21.4], [-1.99, -8.02, 22.94], [1.98, -8.0, 22.94], [1.96, -5.7, 24.42], [0.01, -9.14, 24.42], [0.03, -6.89, 25.96], [-2.01, -3.45, 6.89], [-3.95, -4.56, 8.3], [-0.02, -4.58, 8.24], [0.02, -2.28, 9.76], [-2.0, -5.73, 9.82], [-1.96, -3.41, 11.3], [1.96, -3.44, 11.3], [0.0, -4.57, 13.07], [-3.96, -4.57, 13.07], [-1.98, -5.71, 14.84], [0.0, -2.29, 14.84], [1.98, -3.43, 16.35], [-1.98, -3.43, 16.35], [0.0, -4.57, 17.87], [-3.96, -4.57, 17.87], [0.0, -2.29, 19.63], [-1.98, -5.71, 19.63], [-1.98, -3.43, 21.39], [-3.95, -6.86, 21.39], [-3.96, -4.58, 22.88], [0.02, -4.58, 22.89], [0.0, -2.28, 24.43], [-1.99, -5.7, 24.44], [-1.97, -3.42, 25.94], [1.95, -10.3, 6.89], [0.01, -11.42, 8.3], [3.94, -11.44, 8.24], [3.98, -9.13, 9.76], [1.96, -12.58, 9.82], [2.0, -10.27, 11.3], [5.92, -10.3, 11.3], [3.96, -11.43, 13.07], [0.0, -11.43, 13.07], [1.98, -12.57, 14.84], [3.96, -9.14, 14.84], [5.94, -10.28, 16.35], [1.98, -10.28, 16.35], [3.96, -11.43, 17.87], [0.0, -11.43, 17.87], [3.96, -9.14, 19.63], [1.98, -12.57, 19.63], [1.97, -10.29, 21.39], [-5.93, -3.42, 21.4], [-0.02, -11.4, 22.93], [3.95, -11.4, 22.88], [3.96, -9.16, 24.4], [-3.95, -2.29, 24.43], [5.91, -10.25, 25.95], [-2.0, -3.41, 49.03], [0.93, -5.19, 48.85], [0.93, -1.62, 48.86], [-1.92, -6.84, 48.85], [-0.02, -6.84, 47.5], [-0.97, -1.62, 46.14], [-0.97, -5.2, 46.13], [-4.06, -3.41, 46.13], [1.96, -3.41, 45.88], [-0.02, -6.84, 42.98], [-3.04, -5.21, 42.81], [2.91, -5.05, 42.81], [0.07, -3.42, 42.81], [1.96, -3.41, 41.44], [1.02, -5.05, 40.06], [1.02, -1.78, 40.06], [-2.09, -6.84, 40.06], [-2.0, -3.42, 39.89], [1.96, -3.42, 36.95], [-1.06, -1.78, 36.78], [-1.05, -5.05, 36.78], [-3.89, -3.42, 36.78], [-2.0, -3.41, 35.41], [-2.94, -5.05, 34.04], [-2.94, -1.78, 34.03], [-0.11, -3.41, 34.03], [-0.02, -6.84, 33.86], [-1.99, -3.42, 31.01], [0.95, -5.19, 30.79], [0.93, -1.65, 30.78], [-1.93, -6.84, 30.78], [-0.01, -6.85, 29.46], [-0.98, -1.64, 28.06], [-0.95, -5.2, 28.07], [-4.04, -3.44, 28.06], [2.01, -3.49, 27.27], [3.94, -6.84, 49.03], [0.93, -12.05, 48.85], [0.93, -8.48, 48.86], [4.02, -10.27, 48.85], [5.92, -10.27, 47.5], [-0.97, -8.48, 46.14], [4.97, -8.62, 46.13], [1.88, -6.84, 46.13], [1.96, -10.27, 45.88], [5.92, -10.27, 42.98], [2.9, -8.63, 42.81], [2.91, -11.91, 42.81], [0.07, -10.28, 42.81], [1.96, -10.27, 41.44], [1.02, -11.91, 40.06], [1.02, -8.64, 40.06], [3.85, -10.27, 40.06], [3.94, -6.84, 39.89], [1.96, -10.27, 36.95], [-1.06, -8.63, 36.78], [4.89, -8.48, 36.78], [2.05, -6.85, 36.78], [3.94, -6.84, 35.41], [3.0, -8.48, 34.04], [3.0, -5.21, 34.03], [-0.11, -10.27, 34.03], [5.92, -10.27, 33.86], [3.94, -6.84, 30.98], [0.94, -12.06, 30.76], [0.93, -8.49, 30.79], [4.02, -10.27, 30.76], [5.92, -10.28, 29.44], [-0.95, -8.49, 28.08], [-0.95, -12.07, 28.06], [1.89, -6.86, 28.09], [1.94, -10.23, 27.21]], "largest_force_eV_per_A": 0.024}, "notes_on_the_results": {"warnings": ["NaYS₂'s bare levels, and so the dipole, are those of its partly filled plane, and may be far from a real surface's. So may the line-up, where the crystals hardly bond.", "The joined cell has rearranged, moving an atom of Na in NaYS₂ by 4.0 Å, and another search could end elsewhere.", "Alone, the slab of NaYS₂ has rearranged, moving an atom of Na by 3.9 Å, much as in the joined cell. Its bare levels are that slab's, and the work is measured against it."]}, "run_times": ["structure search with the learned potential PET-MAD and D3 (144 atoms): 278 s on 16 vCPUs (AMD EPYC).", "r²SCAN+rVV10 potentials and edges of a bulk crystal in our DFT code, 2 runs (4 to 9 atoms): 6 to 8 s each on 16 vCPUs (AMD EPYC).", "HSE06 band edges of a bulk crystal in our DFT code, 2 runs (4 to 9 atoms): 6 to 10 s each on 16 vCPUs (AMD EPYC).", "r²SCAN+rVV10 relaxation of a slab in our DFT code, 3 runs (72 to 144 atoms): 47 to 679 s each on 16 vCPUs (Intel Xeon).", "r²SCAN+rVV10 single point of a slab in our DFT code, 3 runs (72 to 144 atoms): 61 to 297 s each on 16 vCPUs (Intel Xeon)."]}